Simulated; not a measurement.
{"material": "I-42d CdSnP₂(110) on R3m MoS₂(0001)", "family": "junctions of semiconductors and insulators", "design": {"substrate": "MoS2 R3m", "film": "CdSnP2", "fit": 1}, "method": "One abrupt interface between two stoichiometric slabs in vacuum, at 0 K, with the film strained to the substrate. Indices are on the axes of each space group's standard setting. Each crystal was relaxed beforehand in r²SCAN+rVV10 in VASP. The learned potential PET-MAD ranked its faces and endings, and with D3 chose the arrangement, and but for magnetic metals and some other magnets set the film's thinning and inner displacements and each slab's far face, which DFT holds as they are. r²SCAN+rVV10 in our DFT code (PAW, 480 eV, dipole correction) relaxed up to 6 Å on each side of the interface, and the same atoms of each slab alone, for up to three pairs of endings. The values are those of the pair with the highest work of separation less the cost of its two cuts, which is the potential's less what the bare slabs gain in DFT. Band edges are those of the unstrained bulk crystals in HSE06, plus any spin–orbit shift from r²SCAN in VASP, lined up by the atoms' potentials in each slab's middle, and followed to the interface along any field there.", "check_against_measurements": {"summary": "The valence offsets were compared with published measurements on 103 pairs, whatever face was measured, and the conduction offsets on 40, many of them derived from measured gaps. They were 0.91 and 0.93 eV off (root mean square). Half of the valence offsets were within 0.38 eV, but 19 missed by over 1 eV, and the worst by 3.9 eV. Sorted afterwards, those with a face that is said to be made neutral by a partly filled plane, or with a warning of a field, did no better than predicting no change, and those with a gap of over 6 eV were about 1.2 eV off. The work and the dipole are unchecked. About a fifth of the library was added after this comparison: most of its magnets, ordered alloys and semimetals, every crystal of over 24 atoms, and those with Pr, Nd or a noble gas.", "properties": {"valence offset": {"bar": "missed, with a mean error in a change of 0.92 eV, against a bar of 0.35 and 1.76 for predicting no change", "least_change_taken_as_resolved": "0.95 eV"}, "conduction offset": {"bar": "missed, with a mean error in a change of 0.70 eV, against a bar of 0.35 and 1.42 for predicting no change", "least_change_taken_as_resolved": "0.95 eV"}}}, "known_limit": "Our DFT code often warns that a k-mesh, which is shifted off Γ, lacks the crystal's symmetry. For 107 bulk crystals with that warning, the HSE06 gaps were within 0.1 eV of VASP's. Its effect on the slabs is untested.", "warnings": ["Nothing tests how far the two crystals would react in time, or whether this interface could be grown. Other faces, endings or oxygen contents can give very different values."], "substrate": {"formula": "MoS2", "space_group": "R3m", "lattice_lengths_A": [3.178, 3.178, 18.608], "face": "(0001)", "cells_in_the_ending": 1, "outer_planes_before_relaxing": "S, Mo at 1.6 Å", "on_the_relaxed_bare_face": "each element's outermost atom lies at a depth of 0.0 Å for S and 1.6 Å for Mo", "hse06_gap_eV": 1.41, "r2scan_rvv10_gap_without_spin_orbit_coupling_eV": 1.02, "spin_orbit_coupling_included": true, "bare_ionisation_energy_eV": 5.74, "bare_electron_affinity_eV": 4.33}, "film": {"formula": "CdSnP2", "space_group": "I-42d", "lattice_lengths_A": [5.911, 5.911, 11.564], "face": "(110)", "cells_in_the_ending": 1, "outer_planes_before_relaxing": "CdSnP₂, CdSnP₂ at 2.1 Å", "on_the_relaxed_bare_face": "each element's outermost atom lies at a depth of 0.0 Å for P, 0.8 Å for Cd and 0.8 Å for Sn", "note": "The lattice lengths are the unstrained crystal's, and the bare levels the strained film's.", "hse06_gap_eV": 1.2, "r2scan_rvv10_gap_without_spin_orbit_coupling_eV": 0.82, "spin_orbit_coupling_included": true, "bare_ionisation_energy_eV": 5.6, "bare_electron_affinity_eV": 4.4}, "fit": "2 cells of CdSnP₂(110) on 11 of MoS₂(0001), with [1-10] along [41-50], in 96.2 Å² and 220 atoms; the film is strained by +2.5% and −2.9% in the plane and +0.4% along its normal", "values": {"valence_offset_eV": 0.07, "conduction_offset_eV": -0.14, "work_of_separation_J_per_m2": 0.26, "shortest_distance_across_A": 3.1, "interface_dipole_eV": -0.07, "alignment": "between types I and II, as the two valence edges are nearly level"}, "standard_errors": {}, "definitions": {"valence_offset_eV": "The film's valence edge less the substrate's.", "conduction_offset_eV": "The film's conduction edge less the substrate's.", "work_of_separation_J_per_m2": "The energy to part the interface into two relaxed slabs, with the film still strained.", "shortest_distance_across_A": "The shortest distance between an atom of the substrate and one of the film.", "interface_dipole_eV": "How far joining raises the film's levels against the substrate's, from where a common vacuum level puts them."}, "search": ["the learned potential PET-MAD, with D3's dispersion, relaxed 32 placings, and has a work of separation of 0.28 J/m² for this one", "MoS₂ ends, before relaxing and in one cell of its face, in S, Mo at 1.6 Å", "CdSnP₂ ends, before relaxing and in one cell of its face, in CdSnP₂, CdSnP₂ at 2.1 Å"], "other_endings": [], "bonding": "shortest distance across 3.10 Å (P–S, the film's atom first); contacts within 1.17 times their covalent radii and 0.7 Å of both atoms' shortest: none", "structure": {"cell_A": [[-1.589, 8.256, 0.0], [-11.121, -2.752, 0.0], [0.0, 0.0, 60.48]], "symbols": "S Mo S S Mo S S Mo S S Mo S S Mo S S Mo S S Mo S S Mo S S Mo S S Mo S S Mo S S Mo S S Mo S S Mo S S Mo S S Mo S S Mo S S Mo S S Mo S S Mo S S Mo S S Mo S S Mo S S Mo S S Mo S S Mo S S Mo S S Mo S S Mo S S Mo S S Mo S S Mo S S Mo S S Mo S S Mo S S Mo S S Mo S S Mo S S Mo S S Mo S S Mo S S Mo S S Mo S S Mo S P Cd Sn P P Cd Sn P P Cd Sn P P Cd Sn P P Cd Sn P P Cd Sn P P Cd Sn P P Cd Sn P P Cd Sn P P Cd Sn P P Cd Sn P P Cd Sn P P Cd Sn P P Cd Sn P P Cd Sn P P Cd Sn P P Cd Sn P P Cd Sn P P Cd Sn P P Cd Sn P P Cd Sn P P Cd Sn P", "substrate_atoms": 132, "positions_from_the_learned_potential_A": [[-7.95, 0.93, 7.19], [-7.95, 2.76, 8.74], [-7.95, 0.93, 10.3], [-9.53, -0.0, 13.33], [-9.53, 1.83, 14.89], [-9.53, 0.0, 16.44], [-9.53, 1.83, 19.54], [-7.94, 0.92, 21.09], [-9.53, 1.83, 22.65], [-7.93, 0.89, 25.67], [-7.94, 2.72, 27.23], [-7.94, 0.88, 28.79], [-9.53, 3.68, 7.19], [-9.54, 5.51, 8.74], [-9.53, 3.68, 10.3], [-11.12, 2.75, 13.33], [-11.12, 4.59, 14.89], [-11.12, 2.75, 16.44], [-11.12, 4.59, 19.54], [-9.53, 3.67, 21.09], [-11.12, 4.59, 22.65], [-9.53, 3.63, 25.67], [-9.53, 5.46, 27.21], [-9.53, 3.64, 28.78], [-4.77, 0.93, 7.19], [-4.77, 2.76, 8.74], [-4.77, 0.93, 10.3], [-6.36, 0.0, 13.33], [-6.36, 1.83, 14.89], [-6.36, 0.0, 16.44], [-6.36, 1.83, 19.54], [-4.77, 0.92, 21.09], [-6.36, 1.83, 22.65], [-4.76, 0.88, 25.67], [-4.76, 2.72, 27.22], [-4.76, 0.9, 28.78], [-6.36, 3.68, 7.19], [-6.36, 5.51, 8.74], [-6.36, 3.68, 10.3], [-7.94, 2.75, 13.33], [-7.94, 4.59, 14.89], [-7.94, 2.75, 16.44], [-7.94, 4.59, 19.54], [-6.36, 3.67, 21.09], [-7.94, 4.59, 22.65], [-6.35, 3.64, 25.66], [-6.34, 5.48, 27.21], [-6.34, 3.65, 28.76], [-7.95, 6.43, 7.19], [-6.36, 0.01, 8.74], [-7.95, 6.43, 10.3], [-9.53, 5.5, 13.33], [-7.94, -0.92, 14.89], [-9.53, 5.5, 16.44], [-7.94, -0.92, 19.54], [-7.94, 6.42, 21.09], [-7.94, -0.92, 22.65], [-7.94, 6.39, 25.66], [-6.35, -0.03, 27.23], [-7.94, 6.37, 28.75], [-1.59, 0.93, 7.19], [-1.59, 2.76, 8.74], [-1.59, 0.93, 10.3], [-3.18, 0.0, 13.33], [-3.18, 1.83, 14.89], [-3.18, 0.0, 16.44], [-3.18, 1.83, 19.54], [-1.59, 0.92, 21.09], [-3.18, 1.83, 22.65], [-1.59, 0.89, 25.67], [-1.58, 2.73, 27.22], [-1.59, 0.9, 28.77], [-3.18, 3.68, 7.19], [-3.18, 5.51, 8.74], [-3.18, 3.68, 10.3], [-4.77, 2.75, 13.33], [-4.77, 4.59, 14.89], [-4.77, 2.75, 16.44], [-4.77, 4.59, 19.54], [-3.18, 3.67, 21.09], [-4.77, 4.59, 22.65], [-3.17, 3.65, 25.67], [-3.17, 5.48, 27.23], [-3.18, 3.64, 28.78], [-4.77, 6.43, 7.19], [-3.18, 0.01, 8.74], [-4.77, 6.43, 10.3], [-6.36, 5.5, 13.33], [-4.77, -0.92, 14.89], [-6.36, 5.5, 16.44], [-4.77, -0.92, 19.54], [-4.77, 6.42, 21.09], [-4.77, -0.92, 22.65], [-4.75, 6.4, 25.67], [-3.17, -0.03, 27.23], [-4.77, 6.39, 28.79], [-9.53, -1.83, 7.19], [-9.54, 0.01, 8.74], [-9.53, -1.82, 10.3], [-0.0, 0.0, 13.33], [-11.12, -0.92, 14.89], [-11.12, -2.75, 16.44], [-11.12, -0.92, 19.54], [-9.53, -1.83, 21.09], [-11.12, -0.92, 22.65], [-9.53, -1.86, 25.66], [-9.52, -0.03, 27.22], [-9.52, -1.87, 28.78], [-11.12, 0.93, 7.19], [-11.12, 2.76, 8.74], [-11.12, 0.93, 10.3], [-1.59, 2.75, 13.33], [-1.59, 4.59, 14.89], [-1.59, 2.75, 16.44], [-1.59, 4.59, 19.54], [-11.12, 0.92, 21.09], [-1.59, 4.59, 22.65], [-11.11, 0.89, 25.67], [-11.11, 2.72, 27.23], [-11.1, 0.88, 28.77], [-1.59, 6.43, 7.19], [-0.0, 0.01, 8.74], [-1.59, 6.43, 10.3], [-3.18, 5.5, 13.33], [-3.18, 7.34, 14.89], [-3.18, 5.5, 16.44], [-3.18, 7.34, 19.54], [-1.59, 6.42, 21.09], [-3.18, 7.34, 22.65], [-1.58, 6.39, 25.67], [-1.59, 8.23, 27.22], [-1.58, 6.4, 28.78], [-6.1, -1.1, 53.29], [-5.28, 1.16, 52.52], [-6.14, 5.5, 52.49], [-6.88, 3.16, 53.01], [-9.08, 0.38, 50.85], [-2.47, 4.12, 50.96], [-8.13, 2.75, 50.86], [-3.54, 1.75, 50.77], [-6.74, 3.1, 48.77], [-5.72, 5.48, 48.71], [-4.92, 1.39, 48.71], [-5.93, -0.95, 48.73], [-3.52, 1.81, 46.67], [-8.08, 2.74, 46.62], [-2.53, 4.14, 46.65], [-9.1, 0.36, 46.6], [-5.92, -1.01, 44.57], [-4.9, 1.36, 44.55], [-5.7, 5.52, 44.53], [-6.69, 3.18, 44.5], [-9.08, 0.43, 42.48], [-7.28, -1.39, 42.43], [-8.09, 2.77, 42.45], [-3.54, 1.74, 42.41], [-6.71, 3.11, 40.38], [-5.7, 5.49, 40.36], [-4.91, 1.39, 40.33], [-5.9, -0.94, 40.31], [-3.52, 1.81, 38.28], [-8.08, 2.74, 38.23], [-2.53, 4.14, 38.26], [-9.1, 0.36, 38.21], [-5.91, -1.01, 36.17], [-4.89, 1.37, 36.16], [-5.7, 5.5, 36.14], [-6.71, 3.17, 36.13], [-9.1, 0.42, 34.1], [-7.24, -1.32, 33.97], [-8.1, 2.76, 34.05], [-3.51, 1.8, 33.99], [-6.89, 3.06, 31.85], [-6.09, 5.49, 32.27], [-5.28, 1.22, 32.33], [-6.12, -0.93, 31.67], [-1.34, 4.41, 53.29], [-11.64, 3.91, 52.52], [-10.91, -0.0, 52.49], [-0.53, 0.4, 53.01], [-4.31, 5.89, 50.85], [-7.24, -1.39, 50.96], [-1.77, -0.01, 50.86], [-9.9, 4.51, 50.77], [-0.39, 0.35, 48.77], [-10.49, -0.03, 48.71], [-11.28, 4.14, 48.71], [-1.16, 4.56, 48.73], [-9.87, 4.56, 46.67], [-1.72, -0.01, 46.62], [-7.29, -1.36, 46.65], [-4.33, 5.87, 46.6], [-1.15, 4.49, 44.57], [-11.26, 4.11, 44.55], [-10.47, 0.01, 44.53], [-0.34, 0.43, 44.5], [-4.31, 5.94, 42.48], [-2.52, 4.11, 42.43], [-1.73, 0.01, 42.45], [-9.89, 4.49, 42.41], [-0.36, 0.36, 40.38], [-10.46, -0.01, 40.36], [-11.26, 4.14, 40.33], [-1.13, 4.56, 40.31], [-9.87, 4.56, 38.28], [-1.72, -0.01, 38.23], [-7.29, -1.36, 38.26], [-4.33, 5.87, 38.21], [-1.16, 4.49, 36.17], [-11.27, 4.12, 36.18], [-10.48, -0.0, 36.15], [-0.38, 0.42, 36.11], [-4.33, 5.92, 34.08], [-2.47, 4.18, 33.95], [-1.75, 0.01, 34.02], [-9.86, 4.54, 34.03], [-0.47, 0.25, 31.86], [-10.83, -0.07, 32.28], [-11.59, 3.92, 32.37], [-1.32, 4.53, 31.66]], "relaxed_positions_A": [[-7.95, 0.93, 7.19], [-7.95, 2.76, 8.74], [-7.95, 0.93, 10.3], [-9.53, 0.0, 13.33], [-9.53, 1.83, 14.89], [-9.53, 0.0, 16.44], [-9.53, 1.83, 19.54], [-7.94, 0.92, 21.09], [-9.53, 1.83, 22.65], [-7.93, 0.89, 25.68], [-7.94, 2.72, 27.23], [-7.94, 0.89, 28.79], [-9.53, 3.68, 7.19], [-9.54, 5.51, 8.74], [-9.53, 3.68, 10.3], [-11.12, 2.75, 13.33], [-11.12, 4.59, 14.89], [-11.12, 2.75, 16.44], [-11.12, 4.59, 19.54], [-9.53, 3.67, 21.09], [-11.12, 4.59, 22.65], [-9.53, 3.63, 25.68], [-9.53, 5.47, 27.22], [-9.52, 3.64, 28.8], [-4.77, 0.93, 7.19], [-4.77, 2.76, 8.74], [-4.77, 0.93, 10.3], [-6.36, 0.0, 13.33], [-6.36, 1.83, 14.89], [-6.36, 0.0, 16.44], [-6.36, 1.83, 19.54], [-4.77, 0.92, 21.09], [-6.36, 1.83, 22.65], [-4.76, 0.88, 25.68], [-4.76, 2.73, 27.21], [-4.76, 0.9, 28.78], [-6.36, 3.68, 7.19], [-6.36, 5.51, 8.74], [-6.36, 3.68, 10.3], [-7.94, 2.75, 13.33], [-7.94, 4.59, 14.89], [-7.94, 2.75, 16.44], [-7.94, 4.59, 19.54], [-6.36, 3.67, 21.09], [-7.94, 4.59, 22.65], [-6.35, 3.64, 25.67], [-6.35, 5.48, 27.21], [-6.34, 3.65, 28.76], [-7.95, 6.43, 7.19], [-6.36, 0.01, 8.74], [-7.95, 6.43, 10.3], [-9.53, 5.5, 13.33], [-7.94, -0.92, 14.89], [-9.53, 5.5, 16.44], [-7.94, -0.92, 19.54], [-7.94, 6.42, 21.09], [-7.94, -0.92, 22.65], [-7.94, 6.4, 25.67], [-6.35, -0.03, 27.24], [-7.94, 6.37, 28.76], [-1.59, 0.93, 7.19], [-1.59, 2.76, 8.74], [-1.59, 0.93, 10.3], [-3.18, 0.0, 13.33], [-3.18, 1.83, 14.89], [-3.18, 0.0, 16.44], [-3.18, 1.83, 19.54], [-1.59, 0.92, 21.09], [-3.18, 1.83, 22.65], [-1.59, 0.89, 25.67], [-1.58, 2.73, 27.22], [-1.59, 0.9, 28.78], [-3.18, 3.68, 7.19], [-3.18, 5.51, 8.74], [-3.18, 3.68, 10.3], [-4.77, 2.75, 13.33], [-4.77, 4.59, 14.89], [-4.77, 2.75, 16.44], [-4.77, 4.59, 19.54], [-3.18, 3.67, 21.09], [-4.77, 4.59, 22.65], [-3.17, 3.65, 25.67], [-3.17, 5.48, 27.24], [-3.18, 3.64, 28.79], [-4.77, 6.43, 7.19], [-3.18, 0.01, 8.74], [-4.77, 6.43, 10.3], [-6.36, 5.5, 13.33], [-4.77, -0.92, 14.89], [-6.36, 5.5, 16.44], [-4.77, -0.92, 19.54], [-4.77, 6.42, 21.09], [-4.77, -0.92, 22.65], [-4.75, 6.4, 25.68], [-3.17, -0.03, 27.23], [-4.77, 6.39, 28.79], [-9.53, -1.83, 7.19], [-9.54, 0.01, 8.74], [-9.53, -1.82, 10.3], [0.0, 0.0, 13.33], [-11.12, -0.92, 14.89], [-11.12, -2.75, 16.44], [-11.12, -0.92, 19.54], [-9.53, -1.83, 21.09], [-11.12, -0.92, 22.65], [-9.53, -1.86, 25.67], [-9.52, -0.03, 27.22], [-9.52, -1.86, 28.79], [-11.12, 0.93, 7.19], [-11.12, 2.76, 8.74], [-11.12, 0.93, 10.3], [-1.59, 2.75, 13.33], [-1.59, 4.59, 14.89], [-1.59, 2.75, 16.44], [-1.59, 4.59, 19.54], [-11.12, 0.92, 21.09], [-1.59, 4.59, 22.65], [-11.11, 0.9, 25.68], [-11.12, 2.73, 27.24], [-11.11, 0.88, 28.78], [-1.59, 6.43, 7.19], [-0.0, 0.01, 8.74], [-1.59, 6.43, 10.3], [-3.18, 5.5, 13.33], [-3.18, 7.34, 14.89], [-3.18, 5.5, 16.44], [-3.18, 7.34, 19.54], [-1.59, 6.42, 21.09], [-3.18, 7.34, 22.65], [-1.58, 6.4, 25.68], [-1.59, 8.24, 27.23], [-1.58, 6.41, 28.79], [-6.09, -1.09, 53.32], [-5.27, 1.17, 52.56], [-6.13, 5.51, 52.53], [-6.87, 3.16, 53.04], [-9.07, 0.39, 50.88], [-2.46, 4.12, 50.99], [-8.12, 2.75, 50.89], [-3.53, 1.76, 50.81], [-6.73, 3.11, 48.8], [-5.71, 5.49, 48.74], [-4.91, 1.4, 48.74], [-5.92, -0.94, 48.77], [-3.5, 1.82, 46.71], [-8.07, 2.75, 46.66], [-2.52, 4.15, 46.68], [-9.09, 0.37, 46.64], [-5.91, -1.01, 44.61], [-4.89, 1.37, 44.58], [-5.69, 5.53, 44.56], [-6.68, 3.19, 44.54], [-9.07, 0.44, 42.51], [-7.27, -1.38, 42.46], [-8.08, 2.77, 42.49], [-3.53, 1.74, 42.44], [-6.7, 3.12, 40.41], [-5.68, 5.5, 40.39], [-4.9, 1.4, 40.36], [-5.89, -0.94, 40.34], [-3.5, 1.82, 38.31], [-8.07, 2.75, 38.27], [-2.52, 4.15, 38.29], [-9.09, 0.37, 38.24], [-5.91, -1.01, 36.2], [-4.89, 1.37, 36.2], [-5.7, 5.5, 36.18], [-6.7, 3.17, 36.15], [-9.09, 0.42, 34.13], [-7.23, -1.33, 34.0], [-8.1, 2.76, 34.08], [-3.5, 1.81, 34.04], [-6.89, 3.05, 31.89], [-6.11, 5.48, 32.32], [-5.29, 1.21, 32.43], [-6.12, -0.93, 31.7], [-1.33, 4.41, 53.32], [-11.63, 3.92, 52.56], [-10.9, 0.0, 52.53], [-0.52, 0.41, 53.04], [-4.3, 5.89, 50.88], [-7.23, -1.38, 50.99], [-1.76, 0.0, 50.89], [-9.89, 4.51, 50.81], [-0.38, 0.36, 48.8], [-10.48, -0.02, 48.74], [-11.27, 4.15, 48.74], [-1.15, 4.56, 48.77], [-9.86, 4.57, 46.71], [-1.71, -0.01, 46.66], [-7.28, -1.35, 46.68], [-4.32, 5.87, 46.64], [-1.14, 4.5, 44.61], [-11.24, 4.12, 44.58], [-10.46, 0.02, 44.56], [-0.33, 0.44, 44.54], [-4.3, 5.94, 42.51], [-2.51, 4.12, 42.46], [-1.72, 0.02, 42.49], [-9.88, 4.5, 42.44], [-0.35, 0.37, 40.41], [-10.45, -0.01, 40.39], [-11.25, 4.15, 40.36], [-1.12, 4.57, 40.34], [-9.86, 4.57, 38.31], [-1.71, -0.01, 38.27], [-7.28, -1.35, 38.29], [-4.32, 5.87, 38.24], [-1.15, 4.5, 36.2], [-11.27, 4.13, 36.22], [-10.47, -0.0, 36.18], [-0.37, 0.43, 36.13], [-4.33, 5.93, 34.11], [-2.46, 4.19, 33.98], [-1.75, 0.01, 34.05], [-9.86, 4.55, 34.07], [-0.48, 0.25, 31.89], [-10.85, -0.07, 32.34], [-11.6, 3.91, 32.42], [-1.32, 4.53, 31.67]], "largest_force_eV_per_A": 0.045}, "run_times": ["structure search with the learned potential PET-MAD and D3 (220 atoms): 467 s on 16 vCPUs (Intel Xeon).", "r²SCAN+rVV10 potentials and edges of a bulk crystal in our DFT code, 2 runs (3 to 8 atoms): 9 to 12 s each on 16 vCPUs (AMD EPYC).", "HSE06 band edges of a bulk crystal in our DFT code, 2 runs (3 to 8 atoms): 9 to 17 s each on 16 vCPUs (AMD EPYC).", "r²SCAN+rVV10 relaxation of a slab in our DFT code, 3 runs (88 to 220 atoms): 64 to 524 s each on 16 vCPUs (AMD EPYC, Intel Xeon).", "r²SCAN+rVV10 single point of a slab in our DFT code (220 atoms): 518 s on 60 vCPUs (Intel Xeon).", "r²SCAN+rVV10 single point of a slab in our DFT code, 2 runs (88 to 132 atoms): 91 to 98 s each on 16 vCPUs (AMD EPYC, Intel Xeon)."]}